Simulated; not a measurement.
{"formula": "Ag2Nb2(P2O7)3", "space_group": "P6_3/m", "property": "elastic stiffness", "method": {"name": "r²SCAN, from the stresses under strains of about 1% with the atoms relaxed, at 0 K", "program": "dft", "known_error": "In our tests of r²SCAN on semiconductors and insulators without moments, the bulk modulus was typically 6% from the measured one (167 crystals), and the shear modulus 4%, mostly too high (57)."}, "notes": ["The constants are the independent ones, in Voigt's notation, with x along a and y in the plane of a and b.", "The first three moduli are a polycrystal's, as Hill's means of Reuss's and Voigt's bounds, and they give the sound speeds and the Debye temperature. The hydrostatic bulk modulus is a single crystal's, in the limit of zero pressure. The minimum conductivity is Cahill's estimate of what vibrations alone would carry in the same solid fully disordered, at high temperature, and isn't the crystal's.", "An elastically stable crystal can still have unstable vibrations.", "The remaining notes are on the crystal's structure and ground state.", "r²SCAN puts Cu's and Ag's filled d levels too high, so such a compound's gap is typically 0.8 to 1.5 eV too narrow, and can close."], "structure": {"cell": {"a": 9.076, "c": 12.809}, "sites": [["Ag", "2a", 0, 0, 0.25], ["Ag", "2b", 0, 0, 0], ["Nb", "4f", "1/3", "2/3", 0.0213], ["P", "12i", 0.0201, 0.3653, 0.635], ["O", "6h", 0.4438, 0.3963, 0.25], ["O", "12i", 0.059, 0.2263, 0.6276], ["O", "12i", 0.1378, 0.5222, 0.5689], ["O", "12i", 0.1665, 0.6876, 0.1085]], "relaxed_in": "r²SCAN", "starting_structure": "a guess, made by putting other elements into another crystal's structure, and relaxing or resizing it with learned potentials"}, "values": {"bulk_modulus_GPa": 29.7, "shear_modulus_GPa": 22.7, "young_modulus_GPa": 54.4, "poisson_ratio": 0.2, "elastically_stable": true, "elastic_constants_GPa": {"C11": 45.5, "C12": 14.7, "C13": 14.9, "C33": 104, "C44": 27.7}, "density_g_per_cm3": 3.36, "hydrostatic_bulk_modulus_GPa": 27.9, "bulk_modulus_bounds_GPa": [27.9, 31.5], "shear_modulus_bounds_GPa": [21.3, 24.2], "universal_anisotropy_index": 0.8, "bulk_over_shear_modulus": 1.31, "young_moduli_along_x_y_z_GPa": [39.7, 39.7, 96.4], "linear_compressibilities_along_x_y_z_per_TPa": [15.3, 15.3, 5.24], "longitudinal_sound_speed_km_per_s": 4.23, "transverse_sound_speed_km_per_s": 2.6, "mean_sound_speed_km_per_s": 2.87, "debye_temperature_K": 349, "minimum_lattice_thermal_conductivity_W_per_m_K": 0.87}, "ground_state": {"method": "r²SCAN", "program": "dft", "energy_above_hull_meV_per_atom": 0, "magnetic_order": "none"}, "run_times": {"this_property": ["r²SCAN relaxation in a fixed cell for the elastic constants, 5 runs (62 atoms, 48 k-points): from 40 s (8 steps) to 3.8 min (7 steps) on 16 vCPUs, summing to 10 min."]}}